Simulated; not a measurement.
{"series": "Tl at the grain boundaries of Ni (fcc)", "what_changes": "the boundary", "about": "These values are gathered from the members' own records, and the series may have further members that aren't given here. A pair of members is compared in the methods that have both. The methods disagree on it if two put it in opposite orders, each by more than any stated margin, and it's otherwise too close to tell if one is within that margin. Signs are counted likewise. A percentage is null where the mean size is within the margin. Agreement between methods doesn't show that they're right.", "quantities": [{"quantity": "segregation energy, in eV: the guest's lowest form at the boundary less its lowest in the bulk, so negative where it's bound", "methods_and_checks": ["In our tests on 14 cases in metals, twice the area moved the lowest segregation energy by 0.04 eV on average (6% of the mean size, and at most 0.20 eV), and the change in the work of separation by 0.05 eV on average (5% of the mean size, and at most 0.39 eV). Harder searches on other potentials found a form over 0.05 eV lower, in the bulk or at the boundary, in none of 40 random cases, and on the faces in 1 of 40. This sort missed its lab check, of segregation energies in metals. Differences between guests' enthalpies in one metal were off by 0.43 eV, or 139% of their measured size. The median of three of our higher-energy boundaries stood for a polycrystal. Ours is the lowest site's energy at 0 K, while a measurement is made hot, and averages over many sites."], "members": [{"member": "Σ9 (221)[1-10] symmetric tilt boundary"}, {"member": "Σ5 (310)[001] symmetric tilt boundary"}, {"member": "Σ5 (210)[001] symmetric tilt boundary"}]}, {"quantity": "change in the ideal work of separation, in eV for each guest, when the boundary is parted into two free faces, with the guest in its lowest form on or just under either face", "methods_and_checks": ["In our tests on 14 cases in metals, twice the area moved the lowest segregation energy by 0.04 eV on average (6% of the mean size, and at most 0.20 eV), and the change in the work of separation by 0.05 eV on average (5% of the mean size, and at most 0.39 eV). Harder searches on other potentials found a form over 0.05 eV lower, in the bulk or at the boundary, in none of 40 random cases, and on the faces in 1 of 40. This sort passed its lab check, of the sign of a guest's effect on cohesion in metals. Most of those measurements are loose, and the size of the change is unchecked."], "members": [{"member": "Σ9 (221)[1-10] symmetric tilt boundary"}, {"member": "Σ5 (310)[001] symmetric tilt boundary"}, {"member": "Σ5 (210)[001] symmetric tilt boundary"}]}]}